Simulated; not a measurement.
{"formula": "Ca3Sn2N2", "space_group": "P2_1/m", "property": "Bader charges", "method": {"name": "r²SCAN, with Bader's analysis of the density", "program": "our DFT code", "known_error": "In our tests on over 100 crystals, our DFT code's and VASP's mean charges of an element differed by 0.01 e in the median, and by about 0.3 e at most, in perchlorates, where our DFT code's match a calculation with all the electrons."}, "notes": ["Sites are numbered by element in the order of the structure's list, and are given only where an element's atoms differ by 0.05 e or more.", "A Bader charge is not an oxidation state: in a salt it's usually smaller, and in an alloy it also counts how the atoms share the space.", "Our own script averages the atoms' charges, and gives any maximum of the density on a bond between two like atoms of a non-metal or metalloid to those atoms.", "Electrons between the atoms, as in an electride, count as an atom's unless the density has a maximum there.", "The values leave out spin–orbit coupling."], "structure": {"cell": {"a": 9, "b": 3.731, "c": 9.53, "beta": 110.16}, "sites": [["Ca", "2e", 0.0026, 0.25, 0.1586], ["Ca", "2e", 0.651, 0.25, 0.8609], ["Ca", "2e", 0.8445, 0.25, 0.4503], ["Sn", "2e", 0.2851, 0.25, 0.8473], ["Sn", "2e", 0.3852, 0.25, 0.4318], ["N", "2e", 0.0664, 0.25, 0.6686], ["N", "2e", 0.1792, 0.25, 0.0172]], "relaxed_in": "r²SCAN", "starting_structure": "a guess, made by putting other elements into a known structure and scaling its cell"}, "values": {"mean_charges_e": {"Ca": 1.42, "Sn": -0.3, "N": -1.83}, "charges_of_unlike_sites_e": {"Ca1": 1.46, "Ca2": 1.41, "Ca3": 1.41, "Sn1": 0.24, "Sn2": -0.85}, "mean_basin_volumes_Å3": {"Ca": 14.1, "Sn": 34.8, "N": 19.1}}, "ground_state": {"method": "r²SCAN", "program": "our DFT code", "energy_above_hull_meV_per_atom": 48, "magnetic_order": "none"}, "run_times": {"this_property": ["Our DFT code, r²SCAN single point with Bader charges (14 atoms, 300 k-points): 9 s on 16 vCPUs (AMD EPYC)."]}}